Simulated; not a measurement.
{"series": "Co clusters on bare bixbyite In₂O₃(111)", "what_changes": "the number of atoms", "about": "These values are gathered from the members' own records, and the series may have further members that aren't given here. A pair of members is compared in the methods that have both. The methods disagree on it if two put it in opposite orders, each by more than any stated margin, and it's otherwise too close to tell if one is within that margin. Signs are counted likewise. A percentage is null where the mean size is within the margin. Agreement between methods doesn't show that they're right.", "quantities": [{"quantity": "energy per atom over the bulk metal, in eV", "methods_and_checks": ["Slab DFT in our DFT code, on the lowest flat and heaped clusters that a search with learned potentials and DFT found. Each semilocal method relaxed those, and any hybrid's or VASP's values are single points. A positive binding is a gain. One that breaks or much stretches a bond of the slab counts as reacted, and is used only where no other was found, or where most clusters react. A cluster is heaped if an atom sits on top of others, or stands over 1.2 Å above one and clearly further from the slab, so an upright one counts. Any other is called flat, and can be tilted, puckered or even three-dimensional. Either may be a saddle. This method missed our own marks against measurements. In r²SCAN+rVV10, dimers' binding on metals had a median error of 47% (0.09 eV; always guessing the measured median gives 34%), too strong in 6 of 14, with the right sign in 10 of 11 changes over 0.1 eV. Lone atoms' binding, nearly all on metals, had a median error of 26% (0.53 eV; always guessing the measured median gives 15%), too strong in 21 of 26, with the right sign in 48 of 62 changes over 0.1 eV. Whether the flat cluster of six is the lower gave the observed wetting in 50 of 59 pairs, and wrongly said 'wets' in 9 and 'does not wet' in 0, while guessing that metals alone are wetted gets 50. No nitride, silica or passivated face was among these. The search can miss a form's lowest cluster, and the slab, its mesh or a sheet's cell can be too small. A search of twice the effort from another seed, on 25 random pairs whose surface mostly stays intact, ended over 0.1 eV lower for 8 of 129 structures and as much higher for 1 (by at most 1.2 eV, or 11% of that one's binding against free atoms). It found 6 forms that the first hadn't, and missed 3. With a denser mesh (and a metal one layer thicker) or a wider sheet, the binding per atom of 12 clusters of four against free atoms moved by at most 0.09 eV (2%). Heaped less flat moved by at most 0.11 eV (10% of its mean size), but for one case whose new search missed the lowest heap, by 2.0 eV."], "members": [{"member": "2 atoms", "note": "The cluster that the energies use lies wholly beneath the slab's top layer, so they say nothing of how the metal binds to this surface or wets it. The surface reacts, and a lower structure may well have been missed.", "r²SCAN+rVV10": 1.06, "PBEsol": 1.41, "rev-vdW-DF2": 1.17}, {"member": "3 atoms", "note": "The cluster that the energies use lies wholly beneath the slab's top layer, so they say nothing of how the metal binds to this surface or wets it. The surface reacts, and a lower structure may well have been missed.", "r²SCAN+rVV10": 0.89, "rev-vdW-DF2": 1.05}], "agreement": {"margin": 0.04, "all methods": {"on_each_member's_sign": {"agree": 2, "disagree": 0}, "on_each_pair's_order": {"agree": 1, "disagree": 0}}, "rev-vdW-DF2 against r²SCAN+rVV10": {"on_each_member's_sign": {"agree": 2, "disagree": 0}, "on_each_pair's_order": {"agree": 1, "disagree": 0}, "mean_difference": 0.135, "mean_absolute_difference_as_percent_of_the_mean_size": 13.8, "mean_absolute_difference_in_changes_between_members_as_percent_of_their_mean_size": 29.4}}}]}